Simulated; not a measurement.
{"property": "ideal tensile strength", "host": "WSe2", "host_structure": "2H", "load": "tension along [1 0 -1 0]", "series": ["Ideal strengths of 2H-WSe2", "The ideal strength of 2H crystals in tension along [1 0 -1 0]"], "definition": "The crystal is stretched along [1 0 -1 0], which is z, with its atoms and the other five stresses relaxed. The x axis is along [-1 2 -1 0]. The ideal strength is the first peak of the true stress against the engineering strain, along a path that keeps the cell's periodicity and the symmetry that the load leaves. It is an upper bound for a crystal with no defects, and real ones usually fail far below it.", "method": "r²SCAN+rVV10, rev-vdW-DF2 and optB88-vdW each relaxed the crystal and followed its own path, in VASP 6.6.1 (a patched build), in a cell of 6 atoms with 1,024 k-points and Gaussian smearing of 0.1 eV. All values are from plane waves to 600 eV and the PAW datasets W_sv_GW and Se_GW (but Se_sv_GW in rev-vdW-DF2 and Se_sv_GW in optB88-vdW). Stresses were corrected for the basis's Pulay stress. An optimiser of ours relaxed whatever the load's symmetry leaves free, until what was left should change the stress by about 1% or 0.02 GPa, though a point, even the peak, can be some 6% high where the crystal is about to give way. The highest point was then nudged, within that symmetry, and relaxed again more tightly. A fall of under 2% or 0.03 GPa isn't counted as a peak. The peak is the highest calculated point, so its strain can be off by half a step, and its stress can be about 2% low. HSE06 is a single point at r²SCAN+rVV10's peak, on 72 k-points. Its stress is the slope of its energy along that path, with r²SCAN+rVV10's change to the finer mesh added, so it only estimates its own peak. It has no dispersion. The runs had no spin, and at the highest stress a start from parallel moments found no lower state. r²SCAN+rVV10's path was tested near its highest stress, and further back if it was unstable there. The test took the phonons by finite displacements (Phonopy), at the 4 wavevectors of a supercell of 24 atoms with 32 k-points, and long waves in every direction from the elastic constants under that stress. It misses instabilities at other wavevectors, and any that has healed by that strain. Wavevectors are in the conventional cell's reciprocal vectors. Gaps are those on the k-mesh. There is no spin–orbit coupling, zero-point motion or temperature.", "known_errors": "On the cases calculated so far, the main method missed its check against published measurements, most of them taken from abstracts or at second hand: the limit in tension should be at least the strength of the best whiskers, nanowires and sheets, and was 2.4 times that at the median of 31 axes. But it was over 10% below in 5, mostly fcc metals along [1 1 0], whose measurements are themselves doubtful. Over all, the order was right in 84% of the pairs whose measurements differ by over 30%. In a sample of cases, a finer k-mesh with less smearing moved most peaks by under 1%, but several metals' by up to 7%. Where a curve pauses, the mesh can also decide whether that pause counts as the first peak, and so change the value severalfold. Single points in a second code, our DFT code, on the same structures gave most peak stresses within 2%, and all over 1 GPa within 6%. Where PBEsol's peak was estimated in the same way as HSE06's, as a test, it missed that functional's own by 1% at the median, but by over 10% in a few cases. ", "peak_stress_GPa": {"r2SCAN+rVV10": 24.2, "rev-vdW-DF2": 22.8, "optB88-vdW": 21.7, "HSE06": 24.5}, "agreement": "The methods span 2.8 GPa, or 12% of their mean size.", "strain_at_the_peak_percent": {"r2SCAN+rVV10": 27.5, "rev-vdW-DF2": 27.5, "optB88-vdW": 27.5}, "how_the_path_ends": {"r2SCAN+rVV10, rev-vdW-DF2 and optB88-vdW": "The stress passes through a smooth peak."}, "earlier_instability": "In r²SCAN+rVV10 no tested phonon or long wave is clearly unstable at a strain of 25.0%, where the stress is 99% of its highest.", "peak_stress_over_modulus_under_this_load_r2SCAN+rVV10": 0.126, "unstrained_crystal": {"space_group": "P6_3/mmc (194)", "conventional_cell_to_which_the_indices_refer": {"r2SCAN+rVV10": {"a_ang": 3.301, "c_ang": 13.171, "gamma": 120.0}, "rev-vdW-DF2": {"a_ang": 3.304, "c_ang": 13.23, "gamma": 120.0}, "optB88-vdW": {"a_ang": 3.328, "c_ang": 13.314, "gamma": 120.0}}, "modulus_under_this_load_from_the_elastic_constants_r2SCAN+rVV10_GPa": 192, "the_same_from_a_parabola_through_the_path's_first_three_points_r2SCAN+rVV10_GPa": 193, "structure_r2SCAN+rVV10": {"cell_ang": [[-1.651, 0.0, 2.859], [3.301, 0.0, 0.0], [0.0, 13.171, 0.0]], "atoms_ang": ["W 1.651 3.293 0.953", "W 0.000 9.878 1.906", "Se 1.651 8.212 0.953", "Se 0.000 1.627 1.906", "Se 0.000 4.959 1.906", "Se 1.651 11.544 0.953"]}}, "path_r2SCAN+rVV10": {"columns": ["strain_percent", "stress_GPa", "energy_meV_per_atom", "volume_change_percent", "strain_along_x_percent", "strain_along_y_percent", "the_W–Se_bond_that_stretches_most_ang", "space_between_layers_ang", "gap_eV"], "rows": ["0.0 | 0.0 | 0.0 | 0.0 | 0.0 | 0.0 | 2.531 | 3.254 | 1.13", "1.0 | 1.87 | 1.2 | 0.6 | -0.2 | -0.1 | 2.539 | 3.253 | 1.11", "2.5 | 4.46 | 7.4 | 1.6 | -0.5 | -0.4 | 2.552 | 3.251 | 1.09", "5.0 | 8.32 | 27.9 | 3.1 | -0.9 | -0.9 | 2.574 | 3.242 | 1.0", "7.5 | 11.6 | 59.6 | 4.5 | -1.3 | -1.5 | 2.598 | 3.228 | 0.82", "10.0 | 14.5 | 100.6 | 6.0 | -1.7 | -2.0 | 2.625 | 3.217 | 0.67", "12.5 | 16.9 | 149.4 | 7.4 | -2.1 | -2.5 | 2.653 | 3.209 | 0.56", "15.0 | 19.0 | 204.6 | 8.9 | -2.5 | -2.8 | 2.683 | 3.204 | 0.5", "17.5 | 20.7 | 265.2 | 10.5 | -2.9 | -3.2 | 2.716 | 3.204 | 0.45", "20.0 | 22.1 | 330.0 | 12.0 | -3.3 | -3.5 | 2.753 | 3.2 | 0.43", "22.5 | 23.2 | 398.0 | 13.4 | -3.6 | -3.9 | 2.794 | 3.189 | 0.42", "25.0 | 23.9 | 468.1 | 14.7 | -4.1 | -4.4 | 2.842 | 3.171 | 0.44", "27.5 | 24.2 | 539.2 | 16.3 | -4.3 | -4.7 | 2.899 | 3.155 | 0.46", "30.0 | 23.9 | 610.0 | 17.9 | -4.6 | -5.0 | 2.961 | 3.142 | 0.42", "32.5 | 22.9 | 678.6 | 20.0 | -4.8 | -4.9 | 3.036 | 3.143 | 0.34"]}, "tests_of_stability_r2SCAN+rVV10": {"columns": ["strain_percent", "lowest_phonon", "stiffness_of_the_softest_long_wave_GPa"], "rows": ["25.0 | 0.37 THz at Γ | 3.8"]}, "path_rev-vdW-DF2_strain_percent_and_stress_GPa": "0.0 0.0; 1.0 1.75; 2.5 4.18; 5.0 7.75; 7.5 10.8; 10.0 13.4; 12.5 15.7; 15.0 17.6; 17.5 19.2; 20.0 20.5; 22.5 21.6; 25.0 22.4; 27.5 22.8; 30.0 22.7; 32.5 22.0", "path_optB88-vdW_strain_percent_and_stress_GPa": "0.0 -0.01; 1.0 1.66; 2.5 3.98; 5.0 7.41; 7.5 10.4; 10.0 12.9; 12.5 15.0; 15.0 16.9; 17.5 18.5; 20.0 19.8; 22.5 20.8; 25.0 21.5; 27.5 21.7; 30.0 21.6; 32.5 20.5", "at_the_highest_stress_r2SCAN+rVV10": {"space_group": "Cmcm (63)", "stresses_xx_yy_zz_yz_xz_xy_GPa_tension_positive": [0.04, -0.01, 24.2, 0.0, 0.0, 0.0], "bonds_in_the_cell_with_their_lengths_unstrained_and_here_ang": ["4 W–Se: 2.53 to 2.90", "8 W–Se: 2.53 to 2.52"], "structure": {"cell_ang": [[-1.58, 0.0, 3.645], [3.159, 0.0, 0.0], [0.0, 12.55, 0.0]], "atoms_ang": ["W 1.580 3.137 1.390", "W 0.000 9.412 2.255", "Se 1.580 7.852 1.054", "Se 0.000 1.577 2.592", "Se 0.000 4.698 2.592", "Se 1.580 10.973 1.054"]}}, "gaps_there_on_HSE06's_mesh_eV": {"HSE06": 0.86, "r2SCAN+rVV10": 0.53}, "run_times": ["r²SCAN+rVV10 relaxation of the crystal, in VASP (6 atoms): 1,107 s on 16 vCPUs (AMD EPYC).", "r²SCAN+rVV10 relaxations along the path, in VASP, 3 runs (6 atoms): 673 to 1,347 s each on 16 vCPUs (AMD EPYC).", "r²SCAN+rVV10 single point at the peak, and a trial of moments, in VASP (6 atoms): 792 s on 16 vCPUs (AMD EPYC).", "HSE06 single point at the peak, in VASP (6 atoms): 1,998 s on 32 vCPUs (AMD EPYC).", "r²SCAN+rVV10 single point at the peak, in VASP (6 atoms): 78 s on 16 vCPUs (AMD EPYC).", "r²SCAN+rVV10 phonons and stiffness of the unstrained crystal, in VASP (24 atoms): 2,161 s on 32 vCPUs (AMD EPYC).", "r²SCAN+rVV10 phonons and stiffness of the strained crystal, in VASP (24 atoms): 3,461 s on 32 vCPUs (AMD EPYC).", "rev-vdW-DF2 relaxation of the crystal, in VASP (6 atoms): 1,249 s on 16 vCPUs (AMD EPYC).", "rev-vdW-DF2 relaxations along the path, in VASP, 7 runs (6 atoms): 1,229 to 2,292 s each on 16 vCPUs (AMD EPYC, Intel Xeon).", "optB88-vdW relaxation of the crystal, in VASP (6 atoms): 1,380 s on 16 vCPUs (Intel Xeon).", "optB88-vdW relaxations along the path, in VASP, 7 runs (6 atoms): 1,303 to 3,261 s each on 16 vCPUs (AMD EPYC, Intel Xeon)."]}